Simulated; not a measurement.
{"series": "Wet etching by HF₂⁻, with 2 further water molecules: Si(GeH₃)–GeH₃, with H or OH on the centre", "what_changes": "the number of OH groups on the centre", "about": "These values are gathered from the members' own records, and the series may have further members that aren't given here. A pair of members is compared in the methods that have both. The methods disagree on it if two put it in opposite orders, each by more than any stated margin, and it's otherwise too close to tell if one is within that margin. Signs are counted likewise. A percentage is null where the mean size is within the margin. Agreement between methods doesn't show that they're right.", "quantities": [{"quantity": "the free-energy barrier at 25 °C, in kJ/mol, as the largest rise from the separate reactants, their complex or an intermediate", "methods_and_checks": ["Each cluster is a free molecule, whose name gives the bond that breaks after a dash, or as atoms 1 and 2 of its SMILES, and one step's rate isn't a film's etch rate. The functionals' values are def2-TZVPD single points by PySCF 2.15.1, in SMD water unless another continuum is named, on B3LYP-D4's structures, which a learned potential proposed, and with B3LYP-D4's vibrations. Any CCSD(T) is Psi4 1.11's DLPNO, with MP2's correction to the basis limit and ωB97M-V's solvation. The separate reactants are the cluster alone, and the etchant with its waters, each at 1 mol/L but for water, which is pure. Every method's barrier is along the path whose top is the lowest found by ωB97M-V, though it may start from a minimum beside that path, and every method's highest free energy is on that same path, which needn't be the lowest by the other methods. These calculations missed their check against measurements. ωB97M-V's barriers are 13 kJ/mol (17%) off on average for molecules in water, and order 49 of 53 clearly different pairs rightly, but its differences are about as far off as the measured ones are large. Against films' etch rates it's 27 kJ/mol (30%) off for Si, Ge and their compounds, and 44 (54%) too low for metals' oxides. It orders only 24 of 35 clear pairs of films rightly, and wrongly makes nitride faster than silica in dilute HF, and Ge slower than Si in H₂O₂."], "members": [{"member": "SiH₂(GeH₃)–GeH₃", "note": "Associative.", "ωB97M-V": 89.7, "PBE0-D3(BJ)": 102.1, "r²SCAN-D4": 88.0, "LC-ωPBE-D3(BJ)": 112.8, "ωB97M-V in C-PCM": 91.7}, {"member": "Si(GeH₃)(OH)₂–GeH₃", "note": "Associative.", "ωB97M-V": 56.1, "PBE0-D3(BJ)": 60.6, "r²SCAN-D4": 51.4, "LC-ωPBE-D3(BJ)": 69.7, "ωB97M-V in C-PCM": 53.6}], "agreement": {"margin": 4.0, "all methods": {"on_each_member's_sign": {"agree": 2, "disagree": 0}, "on_each_pair's_order": {"agree": 1, "disagree": 0}}, "PBE0-D3(BJ) against ωB97M-V": {"on_each_member's_sign": {"agree": 2, "disagree": 0}, "on_each_pair's_order": {"agree": 1, "disagree": 0}, "mean_difference": 8.45, "mean_absolute_difference_as_percent_of_the_mean_size": 11.6, "mean_absolute_difference_in_changes_between_members_as_percent_of_their_mean_size": 23.5}, "r²SCAN-D4 against ωB97M-V": {"on_each_member's_sign": {"agree": 2, "disagree": 0}, "on_each_pair's_order": {"agree": 1, "disagree": 0}, "mean_difference": -3.2, "mean_absolute_difference_as_percent_of_the_mean_size": 4.4, "mean_absolute_difference_in_changes_between_members_as_percent_of_their_mean_size": 8.9}, "LC-ωPBE-D3(BJ) against ωB97M-V": {"on_each_member's_sign": {"agree": 2, "disagree": 0}, "on_each_pair's_order": {"agree": 1, "disagree": 0}, "mean_difference": 18.3, "mean_absolute_difference_as_percent_of_the_mean_size": 25.2, "mean_absolute_difference_in_changes_between_members_as_percent_of_their_mean_size": 28.3}, "ωB97M-V in C-PCM against ωB97M-V": {"on_each_member's_sign": {"agree": 2, "disagree": 0}, "on_each_pair's_order": {"agree": 1, "disagree": 0}, "mean_difference": -0.25, "mean_absolute_difference_as_percent_of_the_mean_size": 3.1, "mean_absolute_difference_in_changes_between_members_as_percent_of_their_mean_size": 13.4}}}, {"quantity": "the path's highest free energy above the separate reactants at 25 °C, in kJ/mol", "methods_and_checks": ["Each cluster is a free molecule, whose name gives the bond that breaks after a dash, or as atoms 1 and 2 of its SMILES, and one step's rate isn't a film's etch rate. The functionals' values are def2-TZVPD single points by PySCF 2.15.1, in SMD water unless another continuum is named, on B3LYP-D4's structures, which a learned potential proposed, and with B3LYP-D4's vibrations. Any CCSD(T) is Psi4 1.11's DLPNO, with MP2's correction to the basis limit and ωB97M-V's solvation. The separate reactants are the cluster alone, and the etchant with its waters, each at 1 mol/L but for water, which is pure. Every method's barrier is along the path whose top is the lowest found by ωB97M-V, though it may start from a minimum beside that path, and every method's highest free energy is on that same path, which needn't be the lowest by the other methods. These calculations missed their check against measurements. ωB97M-V's barriers are 13 kJ/mol (17%) off on average for molecules in water, and order 49 of 53 clearly different pairs rightly, but its differences are about as far off as the measured ones are large. Against films' etch rates it's 27 kJ/mol (30%) off for Si, Ge and their compounds, and 44 (54%) too low for metals' oxides. It orders only 24 of 35 clear pairs of films rightly, and wrongly makes nitride faster than silica in dilute HF, and Ge slower than Si in H₂O₂."], "members": [{"member": "SiH₂(GeH₃)–GeH₃", "ωB97M-V": 89.7, "PBE0-D3(BJ)": 102.1, "r²SCAN-D4": 88.0, "LC-ωPBE-D3(BJ)": 112.8, "ωB97M-V in C-PCM": 91.7}, {"member": "Si(GeH₃)(OH)₂–GeH₃", "ωB97M-V": 56.1, "PBE0-D3(BJ)": 60.6, "r²SCAN-D4": 51.4, "LC-ωPBE-D3(BJ)": 69.7, "ωB97M-V in C-PCM": 53.6}], "agreement": {"margin": 4.0, "all methods": {"on_each_member's_sign": {"agree": 2, "disagree": 0}, "on_each_pair's_order": {"agree": 1, "disagree": 0}}, "PBE0-D3(BJ) against ωB97M-V": {"on_each_member's_sign": {"agree": 2, "disagree": 0}, "on_each_pair's_order": {"agree": 1, "disagree": 0}, "mean_difference": 8.45, "mean_absolute_difference_as_percent_of_the_mean_size": 11.6, "mean_absolute_difference_in_changes_between_members_as_percent_of_their_mean_size": 23.5}, "r²SCAN-D4 against ωB97M-V": {"on_each_member's_sign": {"agree": 2, "disagree": 0}, "on_each_pair's_order": {"agree": 1, "disagree": 0}, "mean_difference": -3.2, "mean_absolute_difference_as_percent_of_the_mean_size": 4.4, "mean_absolute_difference_in_changes_between_members_as_percent_of_their_mean_size": 8.9}, "LC-ωPBE-D3(BJ) against ωB97M-V": {"on_each_member's_sign": {"agree": 2, "disagree": 0}, "on_each_pair's_order": {"agree": 1, "disagree": 0}, "mean_difference": 18.3, "mean_absolute_difference_as_percent_of_the_mean_size": 25.2, "mean_absolute_difference_in_changes_between_members_as_percent_of_their_mean_size": 28.3}, "ωB97M-V in C-PCM against ωB97M-V": {"on_each_member's_sign": {"agree": 2, "disagree": 0}, "on_each_pair's_order": {"agree": 1, "disagree": 0}, "mean_difference": -0.25, "mean_absolute_difference_as_percent_of_the_mean_size": 3.1, "mean_absolute_difference_in_changes_between_members_as_percent_of_their_mean_size": 13.4}}}]}